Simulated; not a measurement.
{"series": "Adsorption of Cl2 on Si(100)", "what_changes": "how the surface is ended", "about": "These values are gathered from the members' own records, and the series may have further members that aren't given here. A pair of members is compared in the methods that have both. The methods disagree on it if two put it in opposite orders, each by more than any stated margin, and it's otherwise too close to tell if one is within that margin. Signs are counted likewise. A percentage is null where the mean size is within the margin. Agreement between methods doesn't show that they're right.", "quantities": [{"quantity": "adsorption energy, in eV", "methods_and_checks": ["Plane-wave PAW DFT, with one adsorbate in a periodic slab's cell. A learned potential proposed the poses, r²SCAN+rVV10 relaxed the best, and the other functionals took its lowest structure, which they relaxed again on metals and left as it was elsewhere, so another form may be lower in them. Each value is for the lowest structure found in which the adsorbate stays whole, counted from the clean slab and the free adsorbate, and is negative for binding. A member that reacted in every start, or in effect in its lowest structure, is missing. Reactions weren't searched for and no barrier was calculated, so a member with no remark on a lower product may be only metastable too. Members can also differ in their cell, as each one's coverage shows, and unlike surfaces in their slab's thickness and in how fully they're ended."], "members": [{"member": "Si(100)-(2×1), with one Cl on each dimer atom", "note": "0.8 per nm²; no bond to the surface; the search also met a lower product of a reaction, at -1.62 eV in r²SCAN+rVV10; its class is unchecked against measurements", "r²SCAN+rVV10": -0.18, "rev-vdW-DF2": -0.16, "RPBE-D3": -0.14, "HSE06-D3": -0.19, "ωB97M-V": -0.19}, {"member": "Si(100)-(2×1), with one F on each dimer atom", "note": "0.8 per nm²; no bond to the surface; the search also met a lower product of a reaction, at -3.91 eV in r²SCAN+rVV10; its class is unchecked against measurements", "r²SCAN+rVV10": -0.22, "rev-vdW-DF2": -0.17, "RPBE-D3": -0.14, "HSE06-D3": -0.2, "ωB97M-V": -0.22}, {"member": "Si(100)-(2×1), with one H on each dimer atom", "note": "0.8 per nm²; no bond to the surface; the search also met a lower product of a reaction, at -3.66 eV in r²SCAN+rVV10; its class is unchecked against measurements", "r²SCAN+rVV10": -0.26, "rev-vdW-DF2": -0.29, "RPBE-D3": -0.24, "HSE06-D3": -0.29, "ωB97M-V": -0.18}, {"member": "Si(100)-(2×1), with one NH₂ and one H on each dimer, and every NH₂ on the same side of the row", "note": "0.8 per nm²; Cl partly bonded to the surface's N at 2.25 Å, hydrogen-bonded; the search also met a lower product of a reaction, at -3.82 eV in r²SCAN+rVV10; its class is unchecked against measurements", "r²SCAN+rVV10": -0.66, "rev-vdW-DF2": -0.69, "RPBE-D3": -0.63, "HSE06-D3": -0.52, "ωB97M-V": -0.28}, {"member": "Si(100)-(2×1), with one OH and one H on each dimer, and every OH on the same side of the row", "note": "0.8 per nm²; hydrogen-bonded; counted from a metastable form of the clean slab; the search also met a lower product of a reaction, at -3.82 eV in r²SCAN+rVV10; its class is unchecked against measurements", "r²SCAN+rVV10": -0.39, "rev-vdW-DF2": -0.39, "RPBE-D3": -0.33, "HSE06-D3": -0.35, "ωB97M-V": -0.3}], "agreement": {"margin": 0.05, "all methods": {"on_each_member's_sign": {"agree": 5, "disagree": 0}, "on_each_pair's_order": {"agree": 6, "disagree": 0, "too_close_to_tell": 4}}, "rev-vdW-DF2 against r²SCAN+rVV10": {"on_each_member's_sign": {"agree": 5, "disagree": 0}, "on_each_pair's_order": {"agree": 8, "disagree": 0, "too_close_to_tell": 2}, "mean_difference": 0.002, "mean_absolute_difference_as_percent_of_the_mean_size": 7.6, "mean_absolute_difference_in_changes_between_members_as_percent_of_their_mean_size": 18.6}, "RPBE-D3 against r²SCAN+rVV10": {"on_each_member's_sign": {"agree": 5, "disagree": 0}, "on_each_pair's_order": {"agree": 8, "disagree": 0, "too_close_to_tell": 2}, "mean_difference": 0.046, "mean_absolute_difference_as_percent_of_the_mean_size": 13.5, "mean_absolute_difference_in_changes_between_members_as_percent_of_their_mean_size": 13.3}, "HSE06-D3 against r²SCAN+rVV10": {"on_each_member's_sign": {"agree": 5, "disagree": 0}, "on_each_pair's_order": {"agree": 8, "disagree": 0, "too_close_to_tell": 2}, "mean_difference": 0.032, "mean_absolute_difference_as_percent_of_the_mean_size": 14.0, "mean_absolute_difference_in_changes_between_members_as_percent_of_their_mean_size": 34.5}, "ωB97M-V against r²SCAN+rVV10": {"on_each_member's_sign": {"agree": 5, "disagree": 0}, "on_each_pair's_order": {"agree": 6, "disagree": 0, "too_close_to_tell": 4}, "mean_difference": 0.108, "mean_absolute_difference_as_percent_of_the_mean_size": 32.7, "mean_absolute_difference_in_changes_between_members_as_percent_of_their_mean_size": 77.0}}}]}